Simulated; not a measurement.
{"property": "ideal shear strength", "host": "NiSi2", "host_structure": "fluorite-type", "load": "shear on (1 1 1) along [1 1 -2]", "series": ["Ideal strengths of fluorite-type NiSi2", "The ideal strength of fluorite-type crystals in shear on (1 1 1) along [1 1 -2]"], "definition": "The crystal's (1 1 1) planes, whose normal is z, are sheared evenly towards [1 1 -2], which is x, with its atoms and the other five stresses relaxed. The ideal strength is the first peak of the true stress against the engineering strain, along a path that keeps the cell's periodicity and the symmetry that the load leaves. It is an upper bound for a crystal with no defects, and real ones usually fail far below it.", "method": "r²SCAN, PBEsol and RPBE each relaxed the crystal and followed its own path, in VASP 6.6.1 (a patched build), in a cell of 3 atoms with 4,096 k-points and Methfessel–Paxton smearing of 0.2 eV. All values are from plane waves to 600 eV and the PAW datasets Ni_sv_GW and Si. Stresses were corrected for the basis's Pulay stress. An optimiser of ours relaxed whatever the load's symmetry leaves free, until what was left should change the stress by about 1% or 0.02 GPa, though a point, even the peak, can be some 6% high where the crystal is about to give way. The highest point was then nudged, within that symmetry, and relaxed again more tightly. A fall of under 2% or 0.12 GPa isn't counted as a peak. The peak is the highest calculated point, so its strain can be off by half a step, and its stress can be about 2% low. The runs had no spin, and at the highest stress a start from parallel moments found no lower state. r²SCAN's path was tested near its highest stress, and further back if it was unstable there. The test took the phonons by finite displacements (Phonopy), at the 8 wavevectors of a supercell of 24 atoms with 216 k-points, and long waves in every direction from the elastic constants under that stress. It misses instabilities at other wavevectors, and any that has healed by that strain. Wavevectors are in the conventional cell's reciprocal vectors. There is no spin–orbit coupling, zero-point motion or temperature.", "known_errors": "On the cases calculated so far, the main method missed its check against published measurements, most of them taken from abstracts or at second hand: a crystal's lowest limit in shear differed from the stress at an indenter's first pop-in by 38% (1.9 GPa) at the median of 22 crystals, and was the higher in 12, and the order was right in 83% of the pairs whose measurements differ by over 30%. In a sample of cases, a finer k-mesh with less smearing moved most peaks by under 1%, but several metals' by up to 7%. Where a curve pauses, the mesh can also decide whether that pause counts as the first peak, and so change the value severalfold. Single points in a second code, our DFT code, on the same structures gave most peak stresses within 2%, and all over 1 GPa within 6%. A metal's first slope is less certain than its peak. ", "peak_stress_GPa": {"r2SCAN": 13.8, "PBEsol": 14.1, "RPBE": 10.9}, "agreement": "The methods span 3.2 GPa, or 25% of their mean size.", "strain_at_the_peak_percent": {"r2SCAN": 23.8, "PBEsol": 25.6, "RPBE": 24.5}, "how_the_path_ends": {"r2SCAN, PBEsol and RPBE": "The stress passes through a smooth peak."}, "earlier_instability": "In r²SCAN no tested phonon or long wave is clearly unstable at a strain of 23.8%, where the stress is 100% of its highest.", "peak_stress_over_modulus_under_this_load_r2SCAN": 0.335, "unstrained_crystal": {"space_group": "Fm-3m (225)", "conventional_cell_to_which_the_indices_refer": {"r2SCAN": {"a_ang": 5.384}, "PBEsol": {"a_ang": 5.393}, "RPBE": {"a_ang": 5.475}}, "modulus_under_this_load_from_the_elastic_constants_r2SCAN_GPa": 41, "the_same_from_a_parabola_through_the_path's_first_three_points_r2SCAN_GPa": 42, "structure_r2SCAN": {"cell_ang": [[-1.099, 1.903, 3.108], [-1.099, -1.903, 3.108], [2.198, 0.0, 3.108]], "atoms_ang": ["Ni 0.000 0.000 0.000", "Si 0.000 0.000 2.331", "Si 0.000 0.000 6.994"]}}, "path_r2SCAN": {"columns": ["strain_percent", "stress_GPa", "energy_meV_per_atom", "volume_change_percent", "strain_along_z_percent", "the_Si–Si_bond_that_stretches_most_ang"], "rows": ["0.0 | 0.0 | 0.0 | 0.0 | 0.0 | 2.692", "1.4 | 0.56 | 0.3 | 0.0 | 0.0 | 2.705", "3.5 | 1.35 | 2.0 | 0.0 | 0.0 | 2.725", "7.0 | 2.72 | 7.8 | 0.0 | 0.2 | 2.756", "10.5 | 4.34 | 17.9 | 0.0 | 0.4 | 2.787", "14.0 | 6.42 | 33.0 | 0.3 | 0.6 | 2.821", "17.5 | 9.34 | 55.2 | 0.8 | 0.9 | 2.86", "21.0 | 12.2 | 85.5 | 1.4 | 1.2 | 2.909", "23.8 | 13.8 | 113.8 | 2.1 | 1.4 | 2.993", "24.5 | 13.7 | 121.4 | 2.3 | 1.4 | 3.035", "25.4 | 13.3 | 130.1 | 2.6 | 1.4 | 3.092", "26.2 | 12.5 | 138.1 | 3.1 | 1.5 | 3.149", "28.0 | 10.6 | 152.8 | 4.0 | 2.1 | 3.256"]}, "tests_of_stability_r2SCAN": {"columns": ["strain_percent", "lowest_phonon", "stiffness_of_the_softest_long_wave_GPa"], "rows": ["23.8 | 2.69 THz at q = (0.5, 0.5, 0.5) | 12.3"]}, "path_PBEsol_strain_percent_and_stress_GPa": "0.0 0.0; 1.4 0.47; 3.5 1.2; 7.0 2.53; 10.5 3.95; 14.0 5.9; 17.5 8.59; 21.0 11.5; 24.5 13.8; 25.6 14.1; 26.2 14.0; 27.1 13.6; 28.0 12.8", "path_RPBE_strain_percent_and_stress_GPa": "0.0 0.0; 1.4 0.41; 3.5 1.07; 7.0 2.25; 10.5 3.5; 14.0 5.13; 17.5 7.2; 21.0 9.57; 23.9 10.8; 24.5 10.9; 25.4 10.7; 26.2 10.2; 28.0 8.83", "at_the_highest_stress_r2SCAN": {"space_group": "C2/m (12)", "stresses_xx_yy_zz_yz_xz_xy_GPa_tension_positive": [0.0, 0.01, 0.01, 0.0, 13.8, 0.0], "bonds_in_the_cell_with_their_lengths_unstrained_and_here_ang": ["2 Si–Si: 2.69 to 2.99", "2 Ni–Si: 2.33 to 2.47", "2 Si–Si: 2.69 to 2.80", "2 Ni–Si: 2.33 to 2.41", "4 Ni–Si: 2.33 to 2.30", "1 Si–Si: 2.69 to 2.46", "1 Si–Si: 2.69 to 2.34"], "structure": {"cell_ang": [[-0.346, 1.942, 3.151], [-0.346, -1.942, 3.151], [2.908, 0.0, 3.151]], "atoms_ang": ["Ni 0.000 0.000 0.000", "Si 0.620 0.000 2.393", "Si 1.596 0.000 7.060"]}}, "run_times": ["r²SCAN relaxation of the crystal, in VASP (3 atoms): 333 s on 16 vCPUs (AMD EPYC).", "r²SCAN relaxations along the path, in VASP, 4 runs (3 atoms): 559 to 1,687 s each on 16 vCPUs (AMD EPYC, Intel Xeon).", "r²SCAN single point at the peak, and a trial of moments, in VASP (3 atoms): 999 s on 16 vCPUs (AMD EPYC).", "r²SCAN phonons and stiffness of the unstrained crystal, in VASP (24 atoms): 1,979 s on 32 vCPUs (AMD EPYC).", "r²SCAN phonons and stiffness of the strained crystal, in VASP (24 atoms): 6,139 s on 32 vCPUs (Intel Xeon).", "PBEsol relaxation of the crystal, in VASP (3 atoms): 32 s on 16 vCPUs (AMD EPYC).", "PBEsol relaxations along the path, in VASP (3 atoms): 1,078 s on 16 vCPUs (AMD EPYC).", "RPBE relaxation of the crystal, in VASP (3 atoms): 24 s on 16 vCPUs (AMD EPYC).", "RPBE relaxations along the path, in VASP, 2 runs (3 atoms): 548 to 1,209 s each on 16 vCPUs (AMD EPYC)."]}